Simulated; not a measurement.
{"formula": "Ga2GeS4", "space_group": "Cccm", "property": "infrared spectrum", "method": {"name": "r²SCAN, from the harmonic vibrations at Γ and the Born charges", "program": "dft", "known_error": "In our tests of r²SCAN on 200 measured infrared and Raman lines of 41 crystals, half of the frequencies were within 1.6% and nine in ten within 7%, soft ones worst, but no intensity was compared with a measurement."}, "notes": ["By symmetry, the optical modes are 5Ag + 6B1g + 5B2g + 5B3g, seen in Raman spectra alone; 3B1u + 6B2u + 6B3u, seen in infrared spectra alone; and 3Au, seen in neither.", "Only a few kinds of bond are examined in naming a mode's motion, so it may also stretch others.", "The lines are at their harmonic, transverse frequencies, and a negative one is imaginary. Stability away from Γ wasn't calculated. Intensities are areas, averaged over directions and for a mole of the formula as it's written. A relative one has the largest as 100, and is null where symmetry forbids the line. Brackets give the direction of the field that is absorbed. Only the main shares of the kinetic energy are given.", "The remaining notes are on the crystal's structure and ground state.", "The gap in r²SCAN is typically 20 to 30% too narrow, by our tests."], "caution": "Some of these results are doubtful; see the notes after them.", "values": {"infrared_active_lines": 15, "strongest_line_cm-1": null, "as_calculated_for_the_unstable_structure": {"strongest_line_cm-1": null, "its_intensity_km_per_mol": null, "total_intensity_km_per_mol": 4469, "highest_polar_longitudinal_frequency_cm-1": 383, "lines": [{"frequency_cm-1": -130, "symmetry": "B2g", "relative_intensity": null, "raman_active": true, "kinetic_energy": "Ge 83%"}, {"frequency_cm-1": -126, "symmetry": "B2u (∥ b)", "relative_intensity": 100, "raman_active": false, "kinetic_energy": "Ge 69%, S 27%"}, {"frequency_cm-1": -113, "symmetry": "B3g", "relative_intensity": null, "raman_active": true, "kinetic_energy": "Ge 75%, S 24%"}, {"frequency_cm-1": -101, "symmetry": "B1u (∥ c)", "relative_intensity": 88, "raman_active": false, "kinetic_energy": "Ge 76%, S 18%"}, {"frequency_cm-1": -83, "symmetry": "B3u (∥ a)", "relative_intensity": 25, "raman_active": false, "kinetic_energy": "Ge 47%, S 30%, Ga 23%"}, {"frequency_cm-1": 76, "symmetry": "B3u (∥ a)", "relative_intensity": 2, "raman_active": false, "kinetic_energy": "S 36%, Ga 33%, Ge 30%"}, {"frequency_cm-1": 77, "symmetry": "B2u (∥ b)", "relative_intensity": 2, "raman_active": false, "kinetic_energy": "Ga 58%, S 39%"}, {"frequency_cm-1": 96, "symmetry": "B3g", "relative_intensity": null, "raman_active": true, "kinetic_energy": "Ga 69%, S 29%"}, {"frequency_cm-1": 102, "symmetry": "B1g", "relative_intensity": null, "raman_active": true, "kinetic_energy": "Ge 48%, Ga 44%"}, {"frequency_cm-1": 103, "symmetry": "Au", "relative_intensity": null, "raman_active": false, "kinetic_energy": "Ga 69%, S 31%"}, {"frequency_cm-1": 104, "symmetry": "B2g", "relative_intensity": null, "raman_active": true, "kinetic_energy": "Ga 54%, S 45%"}, {"frequency_cm-1": 117, "symmetry": "Ag", "relative_intensity": null, "raman_active": true, "kinetic_energy": "Ga 86%"}, {"frequency_cm-1": 118, "symmetry": "B3g", "relative_intensity": null, "raman_active": true, "kinetic_energy": "S 73%, Ge 23%"}, {"frequency_cm-1": 121, "symmetry": "B1g", "relative_intensity": null, "raman_active": true, "kinetic_energy": "Ge 51%, Ga 41%"}, {"frequency_cm-1": 128, "symmetry": "B2g", "relative_intensity": null, "raman_active": true, "kinetic_energy": "S 65%, Ga 23%"}, {"frequency_cm-1": 155, "symmetry": "B3g", "relative_intensity": null, "raman_active": true, "kinetic_energy": "S 99%"}, {"frequency_cm-1": 161, "symmetry": "B2g", "relative_intensity": null, "raman_active": true, "kinetic_energy": "S 95%"}, {"frequency_cm-1": 170, "symmetry": "B2u (∥ b)", "relative_intensity": 22, "raman_active": false, "kinetic_energy": "S 64%, Ga 30%"}, {"frequency_cm-1": 171, "symmetry": "B3u (∥ a)", "relative_intensity": 8, "raman_active": false, "kinetic_energy": "S 71%, Ga 28%"}, {"frequency_cm-1": 175, "symmetry": "B1u (∥ c)", "relative_intensity": 28, "raman_active": false, "kinetic_energy": "S 72%, Ga 26%"}, {"frequency_cm-1": 194, "symmetry": "Au", "relative_intensity": null, "raman_active": false, "kinetic_energy": "S 99%"}, {"frequency_cm-1": 213, "symmetry": "Ag", "relative_intensity": null, "raman_active": true, "kinetic_energy": "Ga 76%, S 24%"}, {"frequency_cm-1": 219, "symmetry": "B1g", "relative_intensity": null, "raman_active": true, "kinetic_energy": "Ga 70%, S 29%"}, {"frequency_cm-1": 282, "symmetry": "B3u (∥ a)", "relative_intensity": 76, "raman_active": false, "kinetic_energy": "S 62%, Ga 38%", "motion": "stretches Ga–S"}, {"frequency_cm-1": 285, "symmetry": "B2u (∥ b)", "relative_intensity": 4, "raman_active": false, "kinetic_energy": "S 76%, Ga 24%", "motion": "stretches Ga–S"}, {"frequency_cm-1": 288, "symmetry": "B3g", "relative_intensity": null, "raman_active": true, "kinetic_energy": "S 74%, Ga 26%", "motion": "stretches Ga–S"}, {"frequency_cm-1": 289, "symmetry": "B3u (∥ a)", "relative_intensity": 0, "raman_active": false, "kinetic_energy": "S 99%", "motion": "stretches Ga–S"}, {"frequency_cm-1": 303, "symmetry": "B2u (∥ b)", "relative_intensity": 11, "raman_active": false, "kinetic_energy": "S 92%", "motion": "stretches Ga–S"}, {"frequency_cm-1": 303, "symmetry": "B1g", "relative_intensity": null, "raman_active": true, "kinetic_energy": "S 84%, Ga 15%", "motion": "stretches Ga–S"}, {"frequency_cm-1": 305, "symmetry": "Ag", "relative_intensity": null, "raman_active": true, "kinetic_energy": "S 86%", "motion": "stretches Ga–S"}, {"frequency_cm-1": 308, "symmetry": "B2g", "relative_intensity": null, "raman_active": true, "kinetic_energy": "S 80%, Ga 19%", "motion": "stretches Ga–S"}, {"frequency_cm-1": 334, "symmetry": "B3u (∥ a)", "relative_intensity": 42, "raman_active": false, "kinetic_energy": "S 64%, Ga 36%", "motion": "stretches Ga–S"}, {"frequency_cm-1": 342, "symmetry": "B1u (∥ c)", "relative_intensity": 42, "raman_active": false, "kinetic_energy": "S 72%, Ga 28%", "motion": "stretches Ga–S"}, {"frequency_cm-1": 344, "symmetry": "B2u (∥ b)", "relative_intensity": 30, "raman_active": false, "kinetic_energy": "S 65%, Ga 35%", "motion": "stretches Ga–S"}, {"frequency_cm-1": 359, "symmetry": "Ag", "relative_intensity": null, "raman_active": true, "kinetic_energy": "S 99%", "motion": "stretches Ga–S"}, {"frequency_cm-1": 360, "symmetry": "B1g", "relative_intensity": null, "raman_active": true, "kinetic_energy": "S 99%", "motion": "stretches Ga–S"}, {"frequency_cm-1": 374, "symmetry": "Au", "relative_intensity": null, "raman_active": false, "kinetic_energy": "S 70%, Ga 30%", "motion": "stretches Ga–S"}, {"frequency_cm-1": 401, "symmetry": "B1g", "relative_intensity": null, "raman_active": true, "kinetic_energy": "S 72%, Ga 28%", "motion": "stretches Ga–S"}, {"frequency_cm-1": 413, "symmetry": "Ag", "relative_intensity": null, "raman_active": true, "kinetic_energy": "S 76%, Ga 24%", "motion": "stretches Ga–S"}]}}, "structure": {"cell": {"a": 6.009, "b": 9.912, "c": 9.918}, "sites": [["Ge", "4a", 0, 0, 0.25], ["Ga", "8l", 0.002, 0.2682, 0], ["S", "8k", 0.25, 0.25, 0.1741], ["S", "8l", 0.2237, 0.9224, 0]], "relaxed_in": "r²SCAN", "starting_structure": "a guess, made by putting other elements into a known structure and scaling its cell"}, "ground_state": {"method": "r²SCAN", "program": "dft", "energy_above_hull_meV_per_atom": 135, "magnetic_order": "none"}, "notes_on_the_results": {"notes": ["The mode at 126i cm⁻¹ would give the strongest line if its frequency were real. The second strongest line, at 101i cm⁻¹, is 88% as strong as the strongest, so a small error could make them change places. No line or strength counts as a value, since the structure is unstable.", "The Born charges, as means over directions and each element's atoms, are 5.02 for Ge, 2.77 for Ga and −2.64 for S. A line's dipole needn't follow from the mean Born charges, since their principal values run from 3.24 to 5.98 for Ge, from 2.25 to 3.74 for Ga and from −3.73 to −1.66 for S.", "An imaginary frequency means that in r²SCAN the crystal would distort along that vibration. Moving the atoms along the vibration at 130i cm⁻¹ would lower the space group to C2/c.", "The remaining notes are on the crystal's structure and ground state.", "The crystal's relaxation moved far from the starting structure."]}, "run_times": {"this_property": ["r²SCAN DFPT Γ-point phonons, permittivity and Born charges with their ground state (14 atoms, 48 k-points, 192-point k-mesh for the density and further k-points of its own for the field's response): 1.9 min on 16 vCPUs (Intel Xeon)."]}}